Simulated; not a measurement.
{"material": "Pmn2₁ Cu₂HgSiS₄(110) on P6₃mc GaN(10-10)", "family": "junctions of semiconductors and insulators", "design": {"substrate": "GaN", "film": "Cu2HgSiS4", "fit": 1}, "method": "One abrupt interface between two stoichiometric slabs in vacuum, at 0 K, with the film strained to the substrate. Indices are on the axes of each space group's standard setting. Each crystal was relaxed beforehand in r²SCAN+rVV10 in VASP. The learned potential PET-MAD ranked its faces and endings, and with D3 chose the arrangement, and but for magnetic metals and some other magnets set the film's thinning and inner displacements and each slab's far face, which DFT holds as they are. r²SCAN+rVV10 in our DFT code (PAW, 480 eV, dipole correction) relaxed up to 6 Å on each side of the interface, and the same atoms of each slab alone, for up to three pairs of endings. The values are those of the pair with the highest work of separation less the cost of its two cuts, which is the potential's less what the bare slabs gain in DFT. Band edges are those of the unstrained bulk crystals in HSE06, plus any spin–orbit shift from r²SCAN in VASP, lined up by the atoms' potentials in each slab's middle, and followed to the interface along any field there.", "check_against_measurements": {"summary": "The valence offsets were compared with published measurements on 103 pairs, whatever face was measured, and the conduction offsets on 40, many of them derived from measured gaps. They were 0.91 and 0.93 eV off (root mean square). Half of the valence offsets were within 0.38 eV, but 19 missed by over 1 eV, and the worst by 3.9 eV. Sorted afterwards, those with a face that is said to be made neutral by a partly filled plane, or with a warning of a field, did no better than predicting no change, and those with a gap of over 6 eV were about 1.2 eV off. The work and the dipole are unchecked. About a fifth of the library was added after this comparison: most of its magnets, ordered alloys and semimetals, every crystal of over 24 atoms, and those with Pr, Nd or a noble gas.", "properties": {"valence offset": {"bar": "missed, with a mean error in a change of 0.92 eV, against a bar of 0.35 and 1.76 for predicting no change", "least_change_taken_as_resolved": "0.95 eV"}, "conduction offset": {"bar": "missed, with a mean error in a change of 0.70 eV, against a bar of 0.35 and 1.42 for predicting no change", "least_change_taken_as_resolved": "0.95 eV"}}}, "warnings": ["Nothing tests how far the two crystals would react in time, or whether this interface could be grown. Other faces, endings or oxygen contents can give very different values."], "substrate": {"formula": "GaN", "space_group": "P6_3mc", "lattice_lengths_A": [3.182, 3.182, 5.183], "face": "(10-10)", "cells_in_the_ending": 1, "outer_planes_before_relaxing": "GaN, GaN at 0.9 Å, GaN at 2.8 Å", "on_the_relaxed_bare_face": "each element's outermost atom lies at a depth of 0.0 Å for N and 0.2 Å for Ga", "hse06_gap_eV": 3.2, "r2scan_rvv10_gap_without_spin_orbit_coupling_eV": 2.32, "spin_orbit_coupling_included": true, "bare_ionisation_energy_eV": 6.54, "bare_electron_affinity_eV": 3.34}, "film": {"formula": "Cu2HgSiS4", "space_group": "Pmn2_1", "lattice_lengths_A": [7.58, 6.42, 6.249], "face": "(110)", "cells_in_the_ending": 1, "outer_planes_before_relaxing": "HgS, CuS at 0.4 Å, CuS at 1.2 Å, SiS at 1.7 Å", "on_the_relaxed_bare_face": "each element's outermost atom lies at a depth of 0.0 Å for S, 0.6 Å for Hg, 0.9 Å for Cu and 1.6 Å for Si", "note": "The lattice lengths are the unstrained crystal's, and the bare levels the strained film's.", "hse06_gap_eV": 1.64, "r2scan_rvv10_gap_without_spin_orbit_coupling_eV": 0.74, "spin_orbit_coupling_included": true, "bare_ionisation_energy_eV": 5.81, "bare_electron_affinity_eV": 4.17}, "fit": "1 cell of Cu₂HgSiS₄(110) on 4 of GaN(10-10), with [001] along [1-210], in 66.0 Å² and 192 atoms; the film is strained by +4.3% and +1.8% in the plane and −2.9% along its normal", "values": {"valence_offset_eV": 1.29, "conduction_offset_eV": -0.27, "work_of_separation_J_per_m2": 0.75, "shortest_distance_across_A": 1.98, "interface_dipole_eV": 0.56, "alignment": "straddling (type I), with the lower conduction edge in Cu₂HgSiS₄ and the higher valence edge in Cu₂HgSiS₄"}, "standard_errors": {}, "definitions": {"valence_offset_eV": "The film's valence edge less the substrate's.", "conduction_offset_eV": "The film's conduction edge less the substrate's.", "work_of_separation_J_per_m2": "The energy to part the interface into two relaxed slabs, with the film still strained.", "shortest_distance_across_A": "The shortest distance between an atom of the substrate and one of the film.", "interface_dipole_eV": "How far joining raises the film's levels against the substrate's, from where a common vacuum level puts them."}, "search": ["the learned potential PET-MAD, with D3's dispersion, relaxed 32 placings, and has a work of separation of 0.79 J/m² for this one", "GaN ends, before relaxing and in one cell of its face, in GaN, GaN at 0.9 Å, GaN at 2.8 Å", "Cu₂HgSiS₄ ends, before relaxing and in one cell of its face, in HgS, CuS at 0.4 Å, CuS at 1.2 Å, SiS at 1.7 Å"], "other_endings": [], "bonding": "shortest distance across 1.98 Å (Cu–N, the film's atom first); contacts within 1.17 times their covalent radii and 0.7 Å of both atoms' shortest: Cu–N 3.0 per nm² at 1.98–2.00 Å, Hg–N 1.5 per nm² at 2.19 Å, S–Ga 3.0 per nm² at 2.37–2.40 Å, Cu–Ga 1.5 per nm² at 2.48 Å", "structure": {"cell_A": [[6.365, 0.0, 0.0], [0.0, 10.366, 0.0], [0.0, 0.0, 56.0]], "symbols": "Ga N Ga N Ga N Ga N Ga N Ga N Ga N Ga N Ga N Ga N Ga N Ga N Ga N Ga N Ga N Ga N Ga N Ga N Ga N Ga N Ga N Ga N Ga N Ga N Ga N Ga N Ga N Ga N Ga N Ga N Ga N Ga N Ga N Ga N Ga N Ga N Ga N Ga N Ga N Ga N Ga N Ga N Ga N Ga N Ga N Ga N Ga N Ga N Ga N Ga N Ga N Ga N Ga N Ga N Ga N Ga N Hg S Cu S Cu S Si S S Si S Cu S Cu S Hg Hg S Cu S Cu S Si S S Si S Cu S Cu S Hg Hg S Cu S Cu S Si S S Si S Cu S Cu S Hg Hg S Cu S Cu S Si S S Si S Cu S Cu S Hg Hg S Cu S Cu S Si S S Si S Cu S Cu S Hg", "substrate_atoms": 112, "positions_from_the_learned_potential_A": [[3.18, 5.01, 7.32], [3.18, 3.22, 7.06], [1.59, 2.61, 7.87], [1.59, 0.66, 7.94], [1.59, 5.16, 9.84], [1.59, 3.22, 9.79], [0.0, 2.61, 10.69], [6.36, 0.65, 10.7], [3.18, 5.18, 12.54], [3.18, 3.23, 12.54], [1.59, 2.59, 13.46], [1.59, 0.64, 13.46], [1.59, 5.18, 15.3], [1.59, 3.23, 15.3], [0.0, 2.59, 16.22], [0.0, 0.64, 16.22], [3.18, 5.18, 18.05], [3.18, 3.23, 18.05], [1.59, 2.59, 18.97], [1.59, 0.64, 18.97], [1.6, 5.19, 20.81], [1.59, 3.24, 20.81], [0.01, 2.61, 21.71], [0.0, 0.65, 21.69], [3.21, 5.23, 23.65], [3.11, 3.26, 23.63], [1.58, 2.47, 24.5], [1.61, 0.53, 24.36], [3.18, 10.2, 7.32], [3.18, 8.41, 7.06], [1.59, 7.79, 7.87], [1.59, 5.84, 7.94], [1.59, 10.35, 9.84], [1.59, 8.41, 9.79], [0.0, 7.79, 10.69], [6.36, 5.83, 10.7], [3.18, 10.37, 12.54], [3.18, 8.41, 12.54], [1.59, 7.77, 13.46], [1.59, 5.82, 13.46], [1.59, 10.37, 15.3], [1.59, 8.41, 15.3], [0.0, 7.77, 16.22], [0.0, 5.82, 16.22], [3.18, 10.37, 18.05], [3.18, 8.41, 18.05], [1.59, 7.77, 18.97], [1.59, 5.82, 18.97], [1.59, 10.36, 20.79], [1.59, 8.41, 20.81], [6.35, 7.74, 21.7], [0.03, 5.81, 21.76], [3.22, 10.35, 23.5], [3.19, 8.42, 23.51], [1.6, 7.68, 24.21], [1.63, 5.85, 24.6], [6.36, 5.01, 7.32], [0.0, 3.22, 7.06], [4.78, 2.61, 7.87], [4.77, 0.66, 7.94], [4.77, 5.16, 9.84], [4.77, 3.22, 9.79], [3.18, 2.61, 10.69], [3.18, 0.65, 10.7], [6.36, 5.18, 12.54], [6.36, 3.23, 12.54], [4.77, 2.59, 13.46], [4.77, 0.64, 13.46], [4.77, 5.18, 15.3], [4.77, 3.23, 15.3], [3.18, 2.59, 16.22], [3.18, 0.64, 16.22], [6.36, 5.18, 18.05], [6.36, 3.23, 18.05], [4.77, 2.59, 18.97], [4.77, 0.64, 18.97], [4.78, 5.2, 20.84], [4.77, 3.24, 20.84], [3.16, 2.6, 21.71], [3.18, 0.65, 21.69], [0.02, 5.23, 23.69], [0.05, 3.26, 23.6], [4.77, 2.61, 24.23], [4.78, 0.74, 24.32], [6.36, 10.2, 7.32], [0.0, 8.41, 7.06], [4.78, 7.79, 7.87], [4.77, 5.84, 7.94], [4.77, 10.35, 9.84], [4.77, 8.41, 9.79], [3.18, 7.79, 10.69], [3.18, 5.83, 10.7], [6.36, 10.37, 12.54], [6.36, 8.41, 12.54], [4.77, 7.77, 13.46], [4.77, 5.82, 13.46], [4.77, 10.37, 15.3], [4.77, 8.41, 15.3], [3.18, 7.77, 16.22], [3.18, 5.82, 16.22], [6.36, 10.37, 18.05], [6.36, 8.41, 18.05], [4.77, 7.77, 18.97], [4.77, 5.82, 18.97], [4.77, 0.01, 20.79], [4.78, 8.42, 20.8], [3.19, 7.74, 21.67], [3.18, 5.8, 21.74], [6.34, 10.36, 23.5], [6.34, 8.43, 23.56], [4.75, 7.71, 24.44], [4.79, 5.86, 24.42], [5.53, 4.06, 48.4], [1.55, 4.42, 48.94], [2.2, 2.47, 48.01], [4.32, 1.88, 48.56], [5.47, 7.86, 47.19], [1.23, 7.76, 47.81], [2.02, 5.85, 47.4], [4.19, 6.0, 47.35], [0.99, 0.95, 46.91], [5.21, 1.17, 46.75], [4.32, 9.61, 46.41], [2.01, 9.31, 46.32], [1.23, 5.1, 45.52], [5.28, 4.88, 45.6], [4.73, 2.63, 45.2], [2.14, 2.69, 45.18], [5.35, 8.59, 44.17], [1.54, 8.65, 44.17], [2.12, 6.4, 43.84], [4.42, 6.18, 43.84], [5.29, 1.87, 43.12], [1.22, 1.7, 42.94], [2.07, 10.1, 42.65], [4.21, 10.27, 42.53], [1.03, 5.32, 42.1], [5.25, 5.49, 41.99], [4.4, 3.52, 41.7], [2.1, 3.34, 41.53], [1.23, 9.41, 40.79], [5.3, 9.18, 40.78], [4.72, 6.94, 40.47], [2.15, 6.99, 40.45], [5.34, 2.57, 39.44], [1.54, 2.61, 39.41], [2.12, 0.37, 39.09], [4.42, 0.14, 39.09], [5.29, 6.2, 38.36], [1.22, 6.03, 38.19], [2.07, 4.06, 37.9], [4.21, 4.23, 37.78], [1.03, 9.65, 37.34], [5.25, 9.82, 37.23], [4.4, 7.85, 36.95], [2.1, 7.67, 36.77], [1.23, 3.38, 36.04], [5.3, 3.15, 36.03], [4.72, 0.91, 35.71], [2.15, 0.96, 35.69], [5.34, 6.9, 34.69], [1.54, 6.94, 34.66], [2.12, 4.7, 34.33], [4.42, 4.47, 34.33], [5.29, 0.17, 33.61], [1.22, 10.36, 33.43], [2.07, 8.39, 33.14], [4.21, 8.56, 33.02], [1.03, 3.61, 32.59], [5.25, 3.79, 32.47], [4.4, 1.82, 32.19], [2.1, 1.63, 32.01], [1.23, 7.71, 31.28], [5.3, 7.48, 31.27], [4.74, 5.19, 30.93], [2.19, 5.32, 30.96], [5.33, 0.94, 29.9], [1.53, 0.98, 29.86], [2.07, 9.04, 29.56], [4.39, 8.89, 29.69], [5.32, 4.37, 28.79], [1.24, 4.5, 28.72], [1.99, 2.54, 28.41], [4.13, 2.43, 28.0], [0.96, 7.99, 27.77], [5.07, 7.9, 27.92], [4.2, 6.03, 27.69], [2.2, 6.12, 26.51], [0.82, 2.08, 26.71], [4.62, 1.1, 26.24], [4.38, 9.1, 26.36], [1.38, 9.82, 26.23]], "relaxed_positions_A": [[3.18, 5.01, 7.32], [3.18, 3.22, 7.06], [1.59, 2.61, 7.87], [1.59, 0.66, 7.94], [1.59, 5.16, 9.84], [1.59, 3.22, 9.79], [0.0, 2.61, 10.69], [6.36, 0.65, 10.7], [3.18, 5.18, 12.54], [3.18, 3.23, 12.54], [1.59, 2.59, 13.46], [1.59, 0.64, 13.46], [1.59, 5.18, 15.3], [1.59, 3.23, 15.3], [0.0, 2.59, 16.22], [0.0, 0.64, 16.22], [3.18, 5.18, 18.05], [3.18, 3.23, 18.05], [1.59, 2.59, 18.97], [1.59, 0.64, 18.97], [1.59, 5.19, 20.82], [1.59, 3.24, 20.81], [0.01, 2.6, 21.72], [0.0, 0.65, 21.68], [3.21, 5.23, 23.66], [3.11, 3.26, 23.62], [1.57, 2.47, 24.5], [1.61, 0.54, 24.35], [3.18, 10.2, 7.32], [3.18, 8.41, 7.06], [1.59, 7.79, 7.87], [1.59, 5.84, 7.94], [1.59, 10.35, 9.84], [1.59, 8.41, 9.79], [0.0, 7.79, 10.69], [6.36, 5.83, 10.7], [3.18, 10.37, 12.54], [3.18, 8.41, 12.54], [1.59, 7.77, 13.46], [1.59, 5.82, 13.46], [1.59, 10.37, 15.3], [1.59, 8.41, 15.3], [0.0, 7.77, 16.22], [0.0, 5.82, 16.22], [3.18, 10.37, 18.05], [3.18, 8.41, 18.05], [1.59, 7.77, 18.97], [1.59, 5.82, 18.97], [1.59, 10.36, 20.79], [1.59, 8.41, 20.81], [6.36, 7.74, 21.7], [0.03, 5.81, 21.75], [3.21, 10.35, 23.5], [3.19, 8.42, 23.51], [1.6, 7.69, 24.25], [1.63, 5.86, 24.58], [6.36, 5.01, 7.32], [0.0, 3.22, 7.06], [4.78, 2.61, 7.87], [4.77, 0.66, 7.94], [4.77, 5.16, 9.84], [4.77, 3.22, 9.79], [3.18, 2.61, 10.69], [3.18, 0.65, 10.7], [6.36, 5.18, 12.54], [6.36, 3.23, 12.54], [4.77, 2.59, 13.46], [4.77, 0.64, 13.46], [4.77, 5.18, 15.3], [4.77, 3.23, 15.3], [3.18, 2.59, 16.22], [3.18, 0.64, 16.22], [6.36, 5.18, 18.05], [6.36, 3.23, 18.05], [4.77, 2.59, 18.97], [4.77, 0.64, 18.97], [4.78, 5.19, 20.84], [4.77, 3.23, 20.83], [3.16, 2.6, 21.72], [3.18, 0.65, 21.68], [0.02, 5.23, 23.7], [0.05, 3.26, 23.6], [4.76, 2.61, 24.26], [4.77, 0.75, 24.29], [6.36, 10.2, 7.32], [0.0, 8.41, 7.06], [4.78, 7.79, 7.87], [4.77, 5.84, 7.94], [4.77, 10.35, 9.84], [4.77, 8.41, 9.79], [3.18, 7.79, 10.69], [3.18, 5.83, 10.7], [6.36, 10.37, 12.54], [6.36, 8.41, 12.54], [4.77, 7.77, 13.46], [4.77, 5.82, 13.46], [4.77, 10.37, 15.3], [4.77, 8.41, 15.3], [3.18, 7.77, 16.22], [3.18, 5.82, 16.22], [6.36, 10.37, 18.05], [6.36, 8.41, 18.05], [4.77, 7.77, 18.97], [4.77, 5.82, 18.97], [4.77, 0.01, 20.79], [4.78, 8.42, 20.8], [3.19, 7.74, 21.68], [3.17, 5.8, 21.73], [6.34, 10.36, 23.5], [6.35, 8.42, 23.56], [4.75, 7.71, 24.45], [4.79, 5.86, 24.42], [5.52, 4.06, 48.43], [1.54, 4.42, 48.97], [2.2, 2.47, 48.05], [4.31, 1.88, 48.59], [5.46, 7.86, 47.22], [1.22, 7.76, 47.85], [2.01, 5.85, 47.43], [4.18, 6.0, 47.39], [0.98, 0.95, 46.94], [5.2, 1.17, 46.78], [4.31, 9.61, 46.44], [2.0, 9.31, 46.35], [1.22, 5.1, 45.56], [5.27, 4.88, 45.63], [4.72, 2.63, 45.23], [2.13, 2.69, 45.21], [5.34, 8.59, 44.2], [1.53, 8.65, 44.2], [2.11, 6.4, 43.88], [4.41, 6.18, 43.88], [5.28, 1.87, 43.15], [1.21, 1.7, 42.97], [2.06, 10.1, 42.68], [4.2, 10.27, 42.57], [1.02, 5.32, 42.13], [5.24, 5.5, 42.02], [4.4, 3.52, 41.73], [2.09, 3.34, 41.56], [1.22, 9.41, 40.83], [5.29, 9.18, 40.82], [4.71, 6.94, 40.5], [2.14, 6.99, 40.48], [5.33, 2.57, 39.47], [1.53, 2.61, 39.44], [2.11, 0.37, 39.12], [4.41, 0.15, 39.12], [5.28, 6.2, 38.39], [1.21, 6.03, 38.22], [2.06, 4.06, 37.93], [4.2, 4.23, 37.81], [1.02, 9.65, 37.37], [5.24, 9.82, 37.26], [4.4, 7.85, 36.98], [2.09, 7.67, 36.8], [1.22, 3.38, 36.07], [5.29, 3.15, 36.06], [4.71, 0.91, 35.74], [2.14, 0.96, 35.72], [5.33, 6.9, 34.72], [1.53, 6.94, 34.69], [2.11, 4.7, 34.36], [4.41, 4.47, 34.36], [5.28, 0.17, 33.64], [1.21, 10.36, 33.46], [2.06, 8.39, 33.17], [4.2, 8.56, 33.05], [1.02, 3.61, 32.62], [5.24, 3.79, 32.51], [4.4, 1.82, 32.22], [2.09, 1.63, 32.05], [1.22, 7.71, 31.31], [5.29, 7.48, 31.3], [4.74, 5.18, 30.95], [2.19, 5.32, 30.98], [5.3, 0.95, 29.94], [1.51, 0.97, 29.88], [2.08, 9.01, 29.58], [4.4, 8.87, 29.71], [5.29, 4.36, 28.81], [1.23, 4.49, 28.75], [1.99, 2.53, 28.45], [4.13, 2.43, 28.04], [0.96, 7.99, 27.79], [5.08, 7.9, 27.93], [4.21, 6.03, 27.66], [2.16, 6.15, 26.49], [0.82, 2.1, 26.72], [4.65, 1.12, 26.24], [4.41, 9.12, 26.36], [1.37, 9.84, 26.25]], "largest_force_eV_per_A": 0.027}, "run_times": ["structure search with the learned potential PET-MAD and D3 (192 atoms): 232 s on 16 vCPUs (Intel Xeon).", "r²SCAN+rVV10 potentials and edges of a bulk crystal in our DFT code, 2 runs (4 to 16 atoms): 6 to 8 s each on 16 vCPUs (AMD EPYC, Intel Xeon).", "HSE06 band edges of a bulk crystal in our DFT code, 2 runs (4 to 16 atoms): 9 s each on 16 vCPUs (AMD EPYC, Intel Xeon).", "r²SCAN+rVV10 relaxation of a slab in our DFT code, 3 runs (80 to 192 atoms): 93 to 1,315 s each on 16 vCPUs (Intel Xeon).", "r²SCAN+rVV10 single point of a slab in our DFT code, 3 runs (80 to 192 atoms): 64 to 299 s each on 16 vCPUs (Intel Xeon)."]}